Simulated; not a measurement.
{"formula": "KRhAs2O7", "space_group": "P-1", "property": "effective masses", "method": {"name": "r²SCAN without spin–orbit coupling or phonons, as the bare bands' conductivity masses, averaged over each edge's carriers at 300 K", "program": "The DFT code and BoltzTraP2 26.3.1"}, "notes": ["A carrier's mass is the harmonic mean over directions.", "The distance to the next band is the least at one k-point, among the states within 0.1 eV of the edge.", "Coordinates of k are in the reciprocal axes of the conventional cell.", "The remaining notes are on the crystal's structure and ground state.", "In our tests on compounds of Rh, Ir, Pd, Pt or Au with oxygen or a halogen, the gap in r²SCAN was typically 30 to 50% narrower than HSE06's, which may itself be too wide."], "caution": "Some of these results are doubtful; see the notes after them.", "values": {"electron_mass_mₑ": 1.7, "electron_masses_by_direction_mₑ": {"at 8° from b": 0.7, "at 20° from the normal to the ab plane": 3.2, "at 22° from a": 14}, "electron_density_of_states_mass_mₑ": 3.1, "effective_density_of_conduction_states_at_300_K_per_cm3": 1.4e+20, "conduction_bottom_at": "Γ", "distance_to_the_next_conduction_band_eV": 0.19, "hole_mass_mₑ": 5.4, "hole_masses_by_direction_mₑ": {"at 16° from b": 3.0, "at 19° from the normal to the ab plane": 6.4, "at 22° from a": 15}, "hole_density_of_states_mass_mₑ": 5.4, "effective_density_of_valence_states_at_300_K_per_cm3": 3.2e+20, "valence_top_at": "zone-boundary point k = (0.5, 0, 0)", "distance_to_the_next_valence_band_eV": 0.07}, "structure": {"cell": {"a": 6.348, "b": 6.446, "c": 8.158, "alpha": 96.04, "beta": 104.36, "gamma": 104.21}, "sites": [["K", "1a", 0, 0, 0], ["K", "1b", 0, 0, 0.5], ["Rh", "2i", 0.3755, 0.6954, 0.2242], ["As", "2i", 0.1738, 0.4604, 0.81], ["As", "2i", 0.4821, 0.249, 0.333], ["O", "2i", 0.0892, 0.7069, 0.2852], ["O", "2i", 0.1996, 0.6547, 0.9726], ["O", "2i", 0.2357, 0.6013, 0.6434], ["O", "2i", 0.3025, 0.3718, 0.219], ["O", "2i", 0.3307, 0.2844, 0.8391], ["O", "2i", 0.4319, 0.0134, 0.2034], ["O", "2i", 0.4358, 0.2312, 0.5257]], "relaxed_in": "r²SCAN", "starting_structure": "a guess, made by putting other elements into another crystal's structure, and relaxing or resizing it with learned potentials"}, "ground_state": {"method": "r²SCAN", "program": "dft", "energy_above_hull_meV_per_atom": 0, "magnetic_order": "none"}, "notes_on_the_results": {"notes": ["The gap of these bands, 1.87 eV, is well under HSE06's with spin–orbit coupling, 3.44, but HSE06 can overstate the gaps of such compounds, so either may be the nearer."], "on_the_method": {"known_error": "We have no test on bands as narrow as its holes', whose masses depend strongly on the functional, and whose real carriers often hop as small polarons."}}, "run_times": {"this_property": ["r²SCAN single point with band energies, 5 runs (22 atoms, 40 k-points): from 25 s (bands at 263 k-points) to 46 s (bands at 299 k-points) on 16 vCPUs (Intel Xeon), summing to 2.7 min.", "BoltzTraP2, band interpolation and Boltzmann transport (22 atoms, 9 bands, 628 irreducible k-points): 9 s on 4 vCPUs (Intel Xeon).", "Together these used 44 vCPU-minutes."]}}